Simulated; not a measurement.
{"material": "Fm-3m BaF₂(110) on P4/nmm BaZrN₂(001)", "family": "junctions of semiconductors and insulators", "design": {"substrate": "BaZrN2", "film": "BaF2", "fit": 1}, "method": "One abrupt interface between two stoichiometric slabs in vacuum, at 0 K, with the film strained to the substrate. Indices are on the axes of each space group's standard setting. Each crystal was relaxed beforehand in r²SCAN+rVV10 in VASP. The learned potential PET-MAD ranked its faces and endings, and with D3 chose the arrangement, and but for magnetic metals and some other magnets set the film's thinning and inner displacements and each slab's far face, which DFT holds as they are. r²SCAN+rVV10 in our DFT code (PAW, 480 eV, dipole correction) relaxed up to 6 Å on each side of the interface, and the same atoms of each slab alone, for up to three pairs of endings. The values are those of the pair with the highest work of separation less the cost of its two cuts, which is the potential's less what the bare slabs gain in DFT. Band edges are those of the unstrained bulk crystals in HSE06, plus any spin–orbit shift from r²SCAN in VASP, lined up by the atoms' potentials in each slab's middle, and followed to the interface along any field there.", "check_against_measurements": {"summary": "The valence offsets were compared with published measurements on 103 pairs, whatever face was measured, and the conduction offsets on 40, many of them derived from measured gaps. They were 0.91 and 0.93 eV off (root mean square). Half of the valence offsets were within 0.38 eV, but 19 missed by over 1 eV, and the worst by 3.9 eV. Sorted afterwards, those with a face that is said to be made neutral by a partly filled plane, or with a warning of a field, did no better than predicting no change, and those with a gap of over 6 eV were about 1.2 eV off. The work and the dipole are unchecked. About a fifth of the library was added after this comparison: most of its magnets, ordered alloys and semimetals, every crystal of over 24 atoms, and those with Pr, Nd or a noble gas.", "properties": {"valence offset": {"bar": "missed, with a mean error in a change of 0.92 eV, against a bar of 0.35 and 1.76 for predicting no change", "least_change_taken_as_resolved": "0.95 eV"}, "conduction offset": {"bar": "missed, with a mean error in a change of 0.70 eV, against a bar of 0.35 and 1.42 for predicting no change", "least_change_taken_as_resolved": "0.95 eV"}}}, "known_limit": "Our DFT code often warns that a k-mesh, which is shifted off Γ, lacks the crystal's symmetry. For 107 bulk crystals with that warning, the HSE06 gaps were within 0.1 eV of VASP's. Its effect on the slabs is untested.", "warnings": ["Nothing tests how far the two crystals would react in time, or whether this interface could be grown. Other faces, endings or oxygen contents can give very different values."], "substrate": {"formula": "BaZrN2", "space_group": "P4/nmm", "lattice_lengths_A": [4.163, 4.163, 8.362], "face": "(001)", "cells_in_the_ending": 1, "outer_planes_before_relaxing": "BaN, Zr at 2.2 Å, N₂ at 2.9 Å", "on_the_relaxed_bare_face": "each element's outermost atom lies at a depth of 0.0 Å for Ba, 0.3 Å for N and 2.2 Å for Zr", "hse06_gap_eV": 1.98, "r2scan_rvv10_gap_without_spin_orbit_coupling_eV": 1.43, "spin_orbit_coupling_included": true, "bare_ionisation_energy_eV": 2.73, "bare_electron_affinity_eV": 0.74}, "film": {"formula": "BaF2", "space_group": "Fm-3m", "lattice_lengths_A": [6.155, 6.155, 6.155], "face": "(110)", "cells_in_the_ending": 1, "outer_planes_before_relaxing": "BaF₂, BaF₂ at 2.2 Å", "on_the_relaxed_bare_face": "each element's outermost atom lies at a depth of 0.0 Å for F and 0.1 Å for Ba", "note": "The lattice lengths are the unstrained crystal's, and the bare levels the strained film's.", "hse06_gap_eV": 8.84, "r2scan_rvv10_gap_without_spin_orbit_coupling_eV": 7.31, "spin_orbit_coupling_included": true, "bare_ionisation_energy_eV": 8.36, "bare_electron_affinity_eV": -0.48}, "fit": "2 cells of BaF₂(110) on 3 of BaZrN₂(001), with [1-10] along [100], in 52.0 Å² and 126 atoms; the film is strained by +1.4% and −4.4% in the plane and +1.2% along its normal", "values": {"valence_offset_eV": -5.57, "conduction_offset_eV": 1.28, "work_of_separation_J_per_m2": 0.9, "shortest_distance_across_A": 2.64, "interface_dipole_eV": 0.06, "alignment": "straddling (type I), with the lower conduction edge in BaZrN₂ and the higher valence edge in BaZrN₂"}, "standard_errors": {}, "definitions": {"valence_offset_eV": "The film's valence edge less the substrate's.", "conduction_offset_eV": "The film's conduction edge less the substrate's.", "work_of_separation_J_per_m2": "The energy to part the interface into two relaxed slabs, with the film still strained.", "shortest_distance_across_A": "The shortest distance between an atom of the substrate and one of the film.", "interface_dipole_eV": "How far joining raises the film's levels against the substrate's, from where a common vacuum level puts them."}, "search": ["the learned potential PET-MAD, with D3's dispersion, relaxed 32 placings, and has a work of separation of 1.06 J/m² for this one", "BaZrN₂ ends, before relaxing and in one cell of its face, in BaN, Zr at 2.2 Å, N₂ at 2.9 Å", "BaF₂ ends, before relaxing and in one cell of its face, in BaF₂, BaF₂ at 2.2 Å"], "other_endings": [], "bonding": "shortest distance across 2.64 Å (F–Ba, the film's atom first); contacts within 1.17 times their covalent radii and 0.7 Å of both atoms' shortest: F–Ba 7.7 per nm² at 2.64–2.72 Å, Ba–N 3.8 per nm² at 2.86 Å", "structure": {"cell_A": [[4.163, 0.0, 0.0], [0.0, 12.488, 0.0], [0.0, 0.0, 57.6]], "symbols": "Ba N Zr N N Zr N Ba Ba N Zr N N Zr N Ba Ba N Zr N N Zr N Ba Ba N Zr N N Zr N Ba Ba N Zr N N Zr N Ba Ba N Zr N N Zr N Ba Ba N Zr N N Zr N Ba Ba N Zr N N Zr N Ba Ba N Zr N N Zr N Ba Ba F F Ba F F Ba F F Ba F F Ba F F Ba F F Ba F F Ba F F Ba F F Ba F F Ba F F Ba F F Ba F F Ba F F Ba F F Ba F F Ba F F Ba F F", "substrate_atoms": 72, "positions_from_the_learned_potential_A": [[0.01, 2.08, 7.28], [2.08, 12.48, 7.63], [2.08, 12.49, 9.6], [0.0, 12.48, 10.34], [2.08, 2.08, 10.34], [4.16, 2.08, 11.06], [0.0, 2.08, 13.05], [2.08, 0.0, 13.23], [0.0, 2.08, 15.78], [2.08, 0.0, 15.96], [2.08, 0.0, 17.95], [0.0, 0.0, 18.69], [2.08, 2.08, 18.69], [0.0, 2.08, 19.42], [0.0, 2.08, 21.41], [2.08, 0.0, 21.59], [0.0, 2.08, 24.14], [2.08, 0.0, 24.32], [2.08, 12.45, 26.31], [4.16, 12.46, 27.01], [2.08, 2.08, 26.95], [4.16, 2.09, 27.65], [4.16, 2.09, 29.59], [2.07, 0.15, 29.92], [0.01, 6.24, 7.28], [2.08, 4.16, 7.63], [2.08, 4.16, 9.6], [0.0, 4.16, 10.34], [2.08, 6.24, 10.34], [4.16, 6.24, 11.06], [0.0, 6.24, 13.05], [2.08, 4.16, 13.23], [0.0, 6.24, 15.78], [2.08, 4.16, 15.96], [2.08, 4.16, 17.95], [0.0, 4.16, 18.69], [2.08, 6.24, 18.69], [0.0, 6.24, 19.42], [0.0, 6.24, 21.41], [2.08, 4.16, 21.59], [0.0, 6.24, 24.14], [2.08, 4.16, 24.32], [2.08, 4.2, 26.31], [4.16, 4.2, 27.01], [2.08, 6.26, 27.07], [4.16, 6.27, 27.84], [4.16, 6.18, 29.81], [2.09, 4.02, 29.92], [0.01, 10.4, 7.28], [2.08, 8.32, 7.63], [2.08, 8.32, 9.6], [0.0, 8.32, 10.34], [2.08, 10.4, 10.34], [4.16, 10.41, 11.06], [0.0, 10.41, 13.05], [2.08, 8.33, 13.23], [0.0, 10.41, 15.78], [2.08, 8.33, 15.96], [2.08, 8.33, 17.95], [0.0, 8.33, 18.69], [2.08, 10.41, 18.69], [0.0, 10.41, 19.42], [0.0, 10.41, 21.41], [2.08, 8.33, 21.59], [0.0, 10.41, 24.14], [2.08, 8.33, 24.32], [2.08, 8.33, 26.34], [4.16, 8.33, 27.06], [2.08, 10.4, 27.07], [4.16, 10.4, 27.84], [4.16, 10.5, 29.81], [2.08, 8.3, 30.36], [0.0, 5.18, 50.22], [2.09, 3.69, 50.32], [2.09, 0.42, 50.31], [2.08, 2.05, 48.21], [0.0, 0.44, 48.12], [0.0, 3.67, 48.12], [0.0, 5.18, 45.91], [2.09, 3.56, 45.94], [2.09, 0.54, 45.94], [2.09, 2.05, 43.72], [0.01, 0.46, 43.72], [0.0, 3.65, 43.72], [0.0, 5.18, 41.52], [2.09, 3.58, 41.52], [2.08, 0.53, 41.52], [2.09, 2.05, 39.31], [0.01, 0.46, 39.31], [0.0, 3.65, 39.31], [0.0, 5.14, 37.16], [2.08, 3.54, 36.99], [2.08, 0.57, 36.99], [2.08, 2.05, 34.78], [0.0, 0.44, 34.78], [0.0, 3.67, 34.78], [0.0, 5.36, 32.78], [2.09, 3.79, 32.49], [2.08, 0.33, 32.5], [0.0, 11.42, 50.22], [2.09, 9.93, 50.32], [2.09, 6.67, 50.31], [2.08, 8.3, 48.21], [0.0, 6.68, 48.12], [0.0, 9.91, 48.12], [0.0, 11.42, 45.91], [2.09, 9.81, 45.94], [2.09, 6.79, 45.94], [2.09, 8.3, 43.72], [0.01, 6.7, 43.72], [0.0, 9.9, 43.72], [0.0, 11.42, 41.52], [2.09, 9.82, 41.52], [2.08, 6.77, 41.52], [2.09, 8.3, 39.31], [0.01, 6.7, 39.31], [0.0, 9.9, 39.31], [0.0, 11.46, 37.16], [2.09, 9.86, 37.08], [2.08, 6.74, 37.08], [2.08, 8.3, 35.0], [0.0, 6.72, 34.92], [0.0, 9.88, 34.92], [4.16, 11.24, 32.77], [2.08, 9.71, 32.64], [2.08, 6.88, 32.63]], "relaxed_positions_A": [[0.01, 2.08, 7.28], [2.08, 12.48, 7.63], [2.08, 12.49, 9.6], [0.0, 12.48, 10.34], [2.08, 2.08, 10.34], [4.16, 2.08, 11.06], [0.0, 2.08, 13.05], [2.08, 0.0, 13.23], [0.0, 2.08, 15.78], [2.08, 0.0, 15.96], [2.08, 0.0, 17.95], [0.0, 0.0, 18.69], [2.08, 2.08, 18.69], [0.0, 2.08, 19.42], [0.0, 2.08, 21.41], [2.08, 0.0, 21.59], [0.0, 2.08, 24.14], [2.08, 0.0, 24.32], [2.08, 12.45, 26.3], [4.16, 12.46, 27.03], [2.08, 2.08, 26.97], [4.16, 2.08, 27.66], [4.16, 2.08, 29.61], [2.08, 0.17, 29.84], [0.01, 6.24, 7.28], [2.08, 4.16, 7.63], [2.08, 4.16, 9.6], [0.0, 4.16, 10.34], [2.08, 6.24, 10.34], [4.16, 6.24, 11.06], [0.0, 6.24, 13.05], [2.08, 4.16, 13.23], [0.0, 6.24, 15.78], [2.08, 4.16, 15.96], [2.08, 4.16, 17.95], [0.0, 4.16, 18.69], [2.08, 6.24, 18.69], [0.0, 6.24, 19.42], [0.0, 6.24, 21.41], [2.08, 4.16, 21.59], [0.0, 6.24, 24.14], [2.08, 4.16, 24.32], [2.08, 4.2, 26.3], [4.16, 4.19, 27.03], [2.08, 6.25, 27.09], [4.16, 6.26, 27.84], [4.16, 6.18, 29.84], [2.08, 3.98, 29.83], [0.01, 10.4, 7.28], [2.08, 8.32, 7.63], [2.08, 8.32, 9.6], [0.0, 8.32, 10.34], [2.08, 10.4, 10.34], [4.16, 10.41, 11.06], [0.0, 10.41, 13.05], [2.08, 8.33, 13.23], [0.0, 10.41, 15.78], [2.08, 8.33, 15.96], [2.08, 8.33, 17.95], [0.0, 8.33, 18.69], [2.08, 10.41, 18.69], [0.0, 10.41, 19.42], [0.0, 10.41, 21.41], [2.08, 8.33, 21.59], [0.0, 10.41, 24.14], [2.08, 8.33, 24.32], [2.08, 8.32, 26.34], [4.16, 8.32, 27.08], [2.08, 10.4, 27.09], [4.16, 10.39, 27.85], [4.16, 10.47, 29.84], [2.08, 8.31, 30.26], [0.0, 5.18, 50.08], [2.08, 3.69, 50.18], [2.08, 0.43, 50.17], [2.08, 2.06, 48.07], [0.0, 0.45, 47.98], [-0.0, 3.68, 47.98], [-0.0, 5.19, 45.77], [2.08, 3.57, 45.8], [2.08, 0.55, 45.8], [2.08, 2.06, 43.58], [0.0, 0.47, 43.58], [0.0, 3.66, 43.58], [0.0, 5.19, 41.38], [2.08, 3.59, 41.38], [2.08, 0.54, 41.38], [2.08, 2.06, 39.17], [0.0, 0.47, 39.18], [0.0, 3.66, 39.17], [0.0, 5.13, 36.97], [2.08, 3.54, 36.91], [2.08, 0.59, 36.91], [2.08, 2.07, 34.58], [0.0, 0.45, 34.7], [0.0, 3.68, 34.7], [0.0, 5.4, 32.6], [2.08, 3.81, 32.47], [2.08, 0.32, 32.47], [0.0, 11.43, 50.08], [2.08, 9.94, 50.18], [2.08, 6.67, 50.17], [2.08, 8.31, 48.07], [0.0, 6.69, 47.98], [-0.0, 9.92, 47.98], [-0.0, 11.43, 45.77], [2.08, 9.82, 45.8], [2.08, 6.8, 45.8], [2.08, 8.31, 43.58], [0.0, 6.71, 43.58], [0.0, 9.9, 43.58], [0.0, 11.43, 41.38], [2.08, 9.83, 41.38], [2.08, 6.78, 41.38], [2.08, 8.31, 39.17], [0.0, 6.71, 39.18], [0.0, 9.9, 39.17], [0.0, 11.49, 36.97], [2.08, 9.87, 37.0], [2.08, 6.75, 37.0], [2.08, 8.31, 34.86], [0.0, 6.73, 34.83], [0.0, 9.88, 34.83], [4.16, 11.22, 32.6], [2.08, 9.7, 32.6], [2.08, 6.92, 32.6]], "largest_force_eV_per_A": 0.012}, "run_times": ["structure search with the learned potential PET-MAD and D3 (126 atoms): 194 s on 16 vCPUs (AMD EPYC).", "r²SCAN+rVV10 potentials and edges of a bulk crystal in our DFT code, 2 runs (3 to 8 atoms): 4 to 10 s each on 16 vCPUs (AMD EPYC).", "HSE06 band edges of a bulk crystal in our DFT code, 2 runs (3 to 8 atoms): 6 to 23 s each on 16 vCPUs (AMD EPYC).", "r²SCAN+rVV10 relaxation of a slab in our DFT code (126 atoms): 3,655 s on 16 vCPUs (Intel Xeon).", "r²SCAN+rVV10 relaxation of a slab in our DFT code, 3 runs (54 to 126 atoms): 25 to 772 s each on 16 vCPUs (AMD EPYC, Intel Xeon).", "r²SCAN+rVV10 single point of a slab in our DFT code, 3 runs (54 to 126 atoms): 54 to 188 s each on 16 vCPUs (AMD EPYC, Intel Xeon)."]}